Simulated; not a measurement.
{"formula": "Sr3B2Se6", "space_group": "C2/c", "property": "band gap", "method": {"name": "HSE06, without phonons or spin–orbit coupling, but for the values that name the coupling", "program": "dft", "known_error": "In our tests on 150 semiconductors to which it gave 1 to 4 eV, HSE06 missed the measured gap by 0.3 eV on average, and was up to about 1 eV too narrow in ionic ones."}, "notes": ["HSE06's band edges were sought on its k-mesh, at points where the ground state's bands lie at or near their edges, and where its own levels pointed to a narrower gap. So a place that symmetry doesn't fix is usually taken from those bands, and is only rough.", "Coordinates of k are in the reciprocal axes of the conventional cell."], "values": {"band_gap_eV": 2.7, "gap_type": "indirect, but nearly direct", "valence_top_at": "Γ", "conduction_bottom_at": "near k = (0.63, 0, 0.19)", "least_direct_gap_eV": 2.73, "least_direct_gap_at": "near k = (0.56, 0, −0.56)", "band_gap_with_spin_orbit_eV": 2.7}, "structure": {"cell": {"a": 10.536, "b": 6.936, "c": 16.098, "beta": 102.89}, "sites": [["Sr", "4e", 0, 0.0246, 0.25], ["Sr", "8f", 0.162, 0.4842, 0.5865], ["B", "8f", 0.1379, 0.3873, 0.8654], ["Se", "8f", 0.0717, 0.1884, 0.9328], ["Se", "8f", 0.1108, 0.3428, 0.3935], ["Se", "8f", 0.2229, 0.2946, 0.7773]], "relaxed_in": "r²SCAN+rVV10", "starting_structure": "a guess, made by putting other elements into another crystal's structure, and relaxing or resizing it with learned potentials"}, "ground_state": {"method": "r²SCAN+rVV10", "program": "dft", "energy_above_hull_meV_per_atom": 16, "band_gap_eV": 2.16, "magnetic_order": "none"}, "notes_on_the_results": {"notes": ["Spin–orbit coupling doesn't change the gap in r²SCAN on this structure, and so is taken not to change HSE06's."]}, "run_times": {"this_property": ["HSE06 single point with band energies (22 atoms, 30 k-points, bands at 8 k-points): 49 s on 32 vCPUs (AMD EPYC).", "r²SCAN single point (22 atoms, 24 k-points): 16 s on 4 vCPUs (AMD EPYC).", "r²SCAN single point (22 atoms, 72 k-points): 16 s on 16 vCPUs (AMD EPYC).", "r²SCAN single point with band energies, 4 runs (22 atoms, 24 k-points): from 12 s (bands at 15 k-points) to 31 s (bands at 60 k-points) on 16 vCPUs (AMD EPYC), summing to 86 s.", "r²SCAN+SOC single point with band energies (22 atoms, 24 k-points, with a search for the band edges over many further k-points): 50 s on 16 vCPUs (AMD EPYC).", "Together these used 68 vCPU-minutes.", "Of these, the runs added for a study of the band edges with spin–orbit coupling (methods run: r²SCAN, r²SCAN+SOC) used 42 vCPU-minutes.", "A calculation may also rest on runs that weren't added for it."]}}